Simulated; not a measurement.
{"series": "Thermal ALD from Ti(C6H6)2 and SiH2Cl2", "what_changes": "the film or its face", "about": "These values are gathered from the members' own records, and the series may have further members that aren't given here. A pair of members is compared in the methods that have both. The methods disagree on it if two put it in opposite orders, each by more than any stated margin, and it's otherwise too close to tell if one is within that margin. Signs are counted likewise. A percentage is null where the mean size is within the margin. Agreement between methods doesn't show that they're right.", "quantities": [{"quantity": "the lowest temperature at which the precursor by itself goes on depositing its metal, or a carbide, nitride, oxide or phosphide of it, in K", "methods_and_checks": ["Our own mean-field simulations of thermal ALD on one face of the film, every 25 °C from 50 to 650 °C, with rate constants from plane-wave DFT: rev-vdW-DF2's structures and vibrations, and each functional's single points. Doses are 10 Pa of the precursor for 2 s and 100 Pa of each co-reactant for 10 s. optB88-vdW is close kin to rev-vdW-DF2, and RPBE has no dispersion, which can give a molecule a false barrier to landing. The model has only the film's own surface and buries free carbon only where a quantity says so, so it can miss the decomposition that ends a real window. It assumes that by-products never return, so that an uphill cycle can run, that a dose of Si or B limits itself, and that just one layer of a compound film can react in a cycle, and mixes freely. It also assumes that H and a co-reactant's own species don't crowd the precursor's, though in DFT's layers they do. Many windows rest on that, so a note gives rev-vdW-DF2's value with shared crowding where it differs. Each cycle has its own list of steps, whose choice can change a carbon-bearing precursor's growth hundreds of times, and decide whether there is any. A full layer can jam, since a step's products need their whole size in it, which can give a false lack of growth. Growth can be very sensitive to those sizes: making one residue 7% smaller cut one cycle's a hundredfold, and giving fragments that differ only in H their own sizes, in place of one, moved some onsets by over 200 K, in several functionals alike. Growth counts as the film's where it's near its composition, the precursor doesn't go on depositing with its residues, and no one foreign solid stays favoured, with over one atom a nm² of its foreign elements on the face, through all the doses (in unlimited growth, the precursor's) of the last cycle, or of most of the last ones where they swing. One usually is after some dose, so a real film may be impure. Growth doesn't count as self-limited where a longer dose of the precursor, or of a co-reactant with Al or Zn, was found to raise the deposit steeply, to several layers. All four functionals put every checked deposition from a halide, a carbonyl or RuO4 too far uphill, by about half of its enthalpy's mean size, so a lack of growth, or etching, may be false even where they agree. This model missed our pass mark against published processes (70% of each outcome right, and temperatures within 50 K, better than guessing their median and 75% in order). So did an earlier version, whose cases guided its changes. It ran at its own doses, on flat faces, and is fitted to no case, but wasn't built blind to any. Growth counted, self-limited or not, at any temperature that the paper tried, unless one foreign solid stayed favoured. The figures are rev-vdW-DF2's. Its new cases are too few for a pass. Of 6 processes that grew the metal, it grew it in 3, but all of those are just old cases with one more dose. In 6 that grew an oxide or a nitride, it grew no metal, but nothing else either. For 7 precursors, its temperatures of decomposition were a mean 219 K from the published ones (42% of the absolute temperature; +162 K with its sign), or 120 K (23%; +40 K) if their carbon can become graphite, against 85 K for guessing their median. Many of the published ones are only upper bounds, and one is disputed. On the old cases, which are no test of the changes, it grew the metal in 19 of the 24 that did (RPBE in 4, and rev-vdW-DF2 in 2 if every adsorbate crowds every other), and wrongly in 3 of the 11 that didn't. It was off by 78 K (16%; +58 K) in 18 lowest reported temperatures of growth, against 47 K for guessing, and by 267 K (50%; +255 K) in 8 of decomposition, or 126 K (24%; +37 K) with graphite, against 86 K. Temperatures outside 50 to 650 °C count as those ends, and without graphite 9 of the 15 precursors didn't decompose below 650 °C. Most of the processes that grew the metal burn the ligands of Ru, Rh or Ir, and none confirms the model's growth from a chloride, or of a silicide or an aluminide. The model also missed our pass mark on published processes for Co, Cu, Ni, Pt, W and four nitrides, with no silicide or aluminide among them. They were listed beforehand, but the model was then changed after runs on closely related cycles, and a few weren't calculated. In rev-vdW-DF2 it grew the metal in 13 of 15 that did (7 if every adsorbate crowds every other, and 4 in RPBE), though two of those were only a Cu precursor's own decomposition. The count stayed at 13 until more of nitrogen's steps were added, which made it 14, but that came after these results had been seen, so the gain is no test. It grew the metal in just 2 of 12 more that had been set aside as poorer tests. It grew a conducting nitride in 2 of 10 that did, and only from 450 °C. Of 28 that gave an oxide, another nitride or nothing, it wrongly grew the conductor in 11 (4 with that crowding), and nothing in 14. With O₂ or O₃ as the only co-reactant, all 12 processes of Co, Cu, Ni and W really gave oxides, but it gave the metal in 7. It was off by a mean 122 K (23% of the absolute temperature; +89 K with its sign) in 11 lowest reported temperatures of growth, most of all on the nitrides, against 79 K for guessing their median. In 11 temperatures of decomposition, many only bounds and none on Cu or Ni, it was off by 264 K (51%; +264 K), or 135 K (26%; +84 K) with graphite, against 66 K. Those figures count as 650 °C the 2 that didn't grow below that, and the 7 that didn't decompose (1 with graphite)."], "members": [{"member": "C49-TiSi₂(021)", "note": "No temperature can be given in r²SCAN+rVV10 and RPBE. With shared crowding, 823 K. Any metal from the precursor by itself grows at this compound face's rates, though it would soon cover the face, so such growth may be false. The precursor's carbon has no sink in the model's main runs, so any that stays shuts the face, and limits the growth by assumption. A lack of deposition by the precursor alone, or a window's upper end, is therefore no sign that it's stable. In the other limit, if its carbon can also become graphite with no barrier, which may be too easy, the precursor alone first goes on depositing at 400 °C in rev-vdW-DF2. Only bare C atoms and chains become graphite, so any other fragments can jam the face, and delay that by over 100 K.", "rev-vdW-DF2": 898.0, "optB88-vdW": 798.0}, {"member": "C54-TiSi₂(111)", "note": "No temperature can be given in rev-vdW-DF2, r²SCAN+rVV10, optB88-vdW and RPBE. The precursor's carbon has no sink in the model's main runs, so any that stays shuts the face, and limits the growth by assumption. A lack of deposition by the precursor alone, or a window's upper end, is therefore no sign that it's stable. In the other limit, if its carbon can also become graphite with no barrier, which may be too easy, the precursor alone first goes on depositing at 425 °C in rev-vdW-DF2. Only bare C atoms and chains become graphite, so any other fragments can jam the face, and delay that by over 100 K."}, {"member": "C54-TiSi₂(131)", "note": "No temperature can be given in rev-vdW-DF2, r²SCAN+rVV10, optB88-vdW and RPBE. The precursor's carbon has no sink in the model's main runs, so any that stays shuts the face, and limits the growth by assumption. A lack of deposition by the precursor alone, or a window's upper end, is therefore no sign that it's stable. In the other limit, if its carbon can also become graphite with no barrier, which may be too easy, the precursor alone first goes on depositing at 325 °C in rev-vdW-DF2. Only bare C atoms and chains become graphite, so any other fragments can jam the face, and delay that by over 100 K."}, {"member": "TiSi(210)", "note": "No temperature can be given in rev-vdW-DF2, r²SCAN+rVV10, optB88-vdW and RPBE. The precursor's carbon has no sink in the model's main runs, so any that stays shuts the face, and limits the growth by assumption. A lack of deposition by the precursor alone, or a window's upper end, is therefore no sign that it's stable. In the other limit, if its carbon can also become graphite with no barrier, which may be too easy, the precursor alone first goes on depositing at 425 °C in rev-vdW-DF2. Only bare C atoms and chains become graphite, so any other fragments can jam the face, and delay that by over 100 K."}, {"member": "Ti₅Si₃(0001)", "note": "No temperature can be given in rev-vdW-DF2, r²SCAN+rVV10 and optB88-vdW. With shared crowding, 523 K. Any metal from the precursor by itself grows at this compound face's rates, though it would soon cover the face, so such growth may be false. The precursor's carbon has no sink in the model's main runs, so any that stays shuts the face, and limits the growth by assumption. A lack of deposition by the precursor alone, or a window's upper end, is therefore no sign that it's stable. In the other limit, if its carbon can also become graphite with no barrier, which may be too easy, the precursor alone still stops up to 650 °C in rev-vdW-DF2. Other residues, or fragments that don't reach bare C, can still shut the face, so that is no sign of stability either. In RPBE the equations couldn't be integrated at some temperatures up to 400 °C, which count as giving no growth.", "RPBE": 398.0}]}, {"quantity": "the lowest temperature at which one dose of the precursor by itself leaves a C atom a nm² in broken ligands, in K", "methods_and_checks": ["Our own mean-field simulations of thermal ALD on one face of the film, every 25 °C from 50 to 650 °C, with rate constants from plane-wave DFT: rev-vdW-DF2's structures and vibrations, and each functional's single points. Doses are 10 Pa of the precursor for 2 s and 100 Pa of each co-reactant for 10 s. optB88-vdW is close kin to rev-vdW-DF2, and RPBE has no dispersion, which can give a molecule a false barrier to landing. The model has only the film's own surface and buries free carbon only where a quantity says so, so it can miss the decomposition that ends a real window. It assumes that by-products never return, so that an uphill cycle can run, that a dose of Si or B limits itself, and that just one layer of a compound film can react in a cycle, and mixes freely. It also assumes that H and a co-reactant's own species don't crowd the precursor's, though in DFT's layers they do. Many windows rest on that, so a note gives rev-vdW-DF2's value with shared crowding where it differs. Each cycle has its own list of steps, whose choice can change a carbon-bearing precursor's growth hundreds of times, and decide whether there is any. A full layer can jam, since a step's products need their whole size in it, which can give a false lack of growth. Growth can be very sensitive to those sizes: making one residue 7% smaller cut one cycle's a hundredfold, and giving fragments that differ only in H their own sizes, in place of one, moved some onsets by over 200 K, in several functionals alike. Growth counts as the film's where it's near its composition, the precursor doesn't go on depositing with its residues, and no one foreign solid stays favoured, with over one atom a nm² of its foreign elements on the face, through all the doses (in unlimited growth, the precursor's) of the last cycle, or of most of the last ones where they swing. One usually is after some dose, so a real film may be impure. Growth doesn't count as self-limited where a longer dose of the precursor, or of a co-reactant with Al or Zn, was found to raise the deposit steeply, to several layers. All four functionals put every checked deposition from a halide, a carbonyl or RuO4 too far uphill, by about half of its enthalpy's mean size, so a lack of growth, or etching, may be false even where they agree. This model missed our pass mark against published processes (70% of each outcome right, and temperatures within 50 K, better than guessing their median and 75% in order). So did an earlier version, whose cases guided its changes. It ran at its own doses, on flat faces, and is fitted to no case, but wasn't built blind to any. Growth counted, self-limited or not, at any temperature that the paper tried, unless one foreign solid stayed favoured. The figures are rev-vdW-DF2's. Its new cases are too few for a pass. Of 6 processes that grew the metal, it grew it in 3, but all of those are just old cases with one more dose. In 6 that grew an oxide or a nitride, it grew no metal, but nothing else either. For 7 precursors, its temperatures of decomposition were a mean 219 K from the published ones (42% of the absolute temperature; +162 K with its sign), or 120 K (23%; +40 K) if their carbon can become graphite, against 85 K for guessing their median. Many of the published ones are only upper bounds, and one is disputed. On the old cases, which are no test of the changes, it grew the metal in 19 of the 24 that did (RPBE in 4, and rev-vdW-DF2 in 2 if every adsorbate crowds every other), and wrongly in 3 of the 11 that didn't. It was off by 78 K (16%; +58 K) in 18 lowest reported temperatures of growth, against 47 K for guessing, and by 267 K (50%; +255 K) in 8 of decomposition, or 126 K (24%; +37 K) with graphite, against 86 K. Temperatures outside 50 to 650 °C count as those ends, and without graphite 9 of the 15 precursors didn't decompose below 650 °C. Most of the processes that grew the metal burn the ligands of Ru, Rh or Ir, and none confirms the model's growth from a chloride, or of a silicide or an aluminide. The model also missed our pass mark on published processes for Co, Cu, Ni, Pt, W and four nitrides, with no silicide or aluminide among them. They were listed beforehand, but the model was then changed after runs on closely related cycles, and a few weren't calculated. In rev-vdW-DF2 it grew the metal in 13 of 15 that did (7 if every adsorbate crowds every other, and 4 in RPBE), though two of those were only a Cu precursor's own decomposition. The count stayed at 13 until more of nitrogen's steps were added, which made it 14, but that came after these results had been seen, so the gain is no test. It grew the metal in just 2 of 12 more that had been set aside as poorer tests. It grew a conducting nitride in 2 of 10 that did, and only from 450 °C. Of 28 that gave an oxide, another nitride or nothing, it wrongly grew the conductor in 11 (4 with that crowding), and nothing in 14. With O₂ or O₃ as the only co-reactant, all 12 processes of Co, Cu, Ni and W really gave oxides, but it gave the metal in 7. It was off by a mean 122 K (23% of the absolute temperature; +89 K with its sign) in 11 lowest reported temperatures of growth, most of all on the nitrides, against 79 K for guessing their median. In 11 temperatures of decomposition, many only bounds and none on Cu or Ni, it was off by 264 K (51%; +264 K), or 135 K (26%; +84 K) with graphite, against 66 K. Those figures count as 650 °C the 2 that didn't grow below that, and the 7 that didn't decompose (1 with graphite)."], "members": [{"member": "C49-TiSi₂(021)", "note": "None up to 923 K in RPBE. With shared crowding, 648 K. Any metal from the precursor by itself grows at this compound face's rates, though it would soon cover the face, so such growth may be false. The precursor's carbon has no sink in the model's main runs, so any that stays shuts the face, and limits the growth by assumption. A lack of deposition by the precursor alone, or a window's upper end, is therefore no sign that it's stable. In the other limit, if its carbon can also become graphite with no barrier, which may be too easy, the precursor alone first goes on depositing at 400 °C in rev-vdW-DF2. Only bare C atoms and chains become graphite, so any other fragments can jam the face, and delay that by over 100 K.", "rev-vdW-DF2": 623.0, "r²SCAN+rVV10": 673.0, "optB88-vdW": 673.0}, {"member": "C54-TiSi₂(111)", "note": "None up to 923 K in RPBE. Perhaps lower in rev-vdW-DF2, r²SCAN+rVV10 and optB88-vdW. The precursor's carbon has no sink in the model's main runs, so any that stays shuts the face, and limits the growth by assumption. A lack of deposition by the precursor alone, or a window's upper end, is therefore no sign that it's stable. In the other limit, if its carbon can also become graphite with no barrier, which may be too easy, the precursor alone first goes on depositing at 425 °C in rev-vdW-DF2. Only bare C atoms and chains become graphite, so any other fragments can jam the face, and delay that by over 100 K.", "rev-vdW-DF2": 323.0, "r²SCAN+rVV10": 323.0, "optB88-vdW": 323.0}, {"member": "C54-TiSi₂(131)", "note": "None up to 923 K in RPBE. Perhaps lower in rev-vdW-DF2, r²SCAN+rVV10 and optB88-vdW. The precursor's carbon has no sink in the model's main runs, so any that stays shuts the face, and limits the growth by assumption. A lack of deposition by the precursor alone, or a window's upper end, is therefore no sign that it's stable. In the other limit, if its carbon can also become graphite with no barrier, which may be too easy, the precursor alone first goes on depositing at 325 °C in rev-vdW-DF2. Only bare C atoms and chains become graphite, so any other fragments can jam the face, and delay that by over 100 K.", "rev-vdW-DF2": 323.0, "r²SCAN+rVV10": 323.0, "optB88-vdW": 323.0}, {"member": "TiSi(210)", "note": "None up to 923 K in RPBE. Perhaps lower in rev-vdW-DF2, r²SCAN+rVV10 and optB88-vdW. The precursor's carbon has no sink in the model's main runs, so any that stays shuts the face, and limits the growth by assumption. A lack of deposition by the precursor alone, or a window's upper end, is therefore no sign that it's stable. In the other limit, if its carbon can also become graphite with no barrier, which may be too easy, the precursor alone first goes on depositing at 425 °C in rev-vdW-DF2. Only bare C atoms and chains become graphite, so any other fragments can jam the face, and delay that by over 100 K.", "rev-vdW-DF2": 323.0, "r²SCAN+rVV10": 323.0, "optB88-vdW": 323.0}, {"member": "Ti₅Si₃(0001)", "note": "Perhaps lower in rev-vdW-DF2, r²SCAN+rVV10, optB88-vdW and RPBE. Any metal from the precursor by itself grows at this compound face's rates, though it would soon cover the face, so such growth may be false. The precursor's carbon has no sink in the model's main runs, so any that stays shuts the face, and limits the growth by assumption. A lack of deposition by the precursor alone, or a window's upper end, is therefore no sign that it's stable. In the other limit, if its carbon can also become graphite with no barrier, which may be too easy, the precursor alone still stops up to 650 °C in rev-vdW-DF2. Other residues, or fragments that don't reach bare C, can still shut the face, so that is no sign of stability either. In RPBE the equations couldn't be integrated at some temperatures up to 400 °C, which count as giving no growth.", "rev-vdW-DF2": 323.0, "r²SCAN+rVV10": 323.0, "optB88-vdW": 323.0, "RPBE": 323.0}], "agreement": {"margin": 25.0, "all methods but RPBE": {"on_each_member's_sign": {"agree": 5, "disagree": 0}, "on_each_pair's_order": {"agree": 4, "disagree": 0, "too_close_to_tell": 6}}, "all methods": {"on_each_member's_sign": {"agree": 5, "disagree": 0}, "on_each_pair's_order": {"agree": 4, "disagree": 0, "too_close_to_tell": 6}}, "r²SCAN+rVV10 against rev-vdW-DF2": {"on_each_member's_sign": {"agree": 5, "disagree": 0}, "on_each_pair's_order": {"agree": 4, "disagree": 0, "too_close_to_tell": 6}, "mean_difference": 10.0, "mean_absolute_difference_as_percent_of_the_mean_size": 2.6, "mean_absolute_difference_in_changes_between_members_as_percent_of_their_mean_size": 16.7}, "optB88-vdW against rev-vdW-DF2": {"on_each_member's_sign": {"agree": 5, "disagree": 0}, "on_each_pair's_order": {"agree": 4, "disagree": 0, "too_close_to_tell": 6}, "mean_difference": 10.0, "mean_absolute_difference_as_percent_of_the_mean_size": 2.6, "mean_absolute_difference_in_changes_between_members_as_percent_of_their_mean_size": 16.7}}}, {"quantity": "the lowest temperature at which the precursor by itself goes on depositing if its carbon can also become graphite with no barrier, in K", "methods_and_checks": ["Our own mean-field simulations of thermal ALD on one face of the film, every 25 °C from 50 to 650 °C, with rate constants from plane-wave DFT: rev-vdW-DF2's structures and vibrations, and each functional's single points. Doses are 10 Pa of the precursor for 2 s and 100 Pa of each co-reactant for 10 s. optB88-vdW is close kin to rev-vdW-DF2, and RPBE has no dispersion, which can give a molecule a false barrier to landing. The model has only the film's own surface and buries free carbon only where a quantity says so, so it can miss the decomposition that ends a real window. It assumes that by-products never return, so that an uphill cycle can run, that a dose of Si or B limits itself, and that just one layer of a compound film can react in a cycle, and mixes freely. It also assumes that H and a co-reactant's own species don't crowd the precursor's, though in DFT's layers they do. Many windows rest on that, so a note gives rev-vdW-DF2's value with shared crowding where it differs. Each cycle has its own list of steps, whose choice can change a carbon-bearing precursor's growth hundreds of times, and decide whether there is any. A full layer can jam, since a step's products need their whole size in it, which can give a false lack of growth. Growth can be very sensitive to those sizes: making one residue 7% smaller cut one cycle's a hundredfold, and giving fragments that differ only in H their own sizes, in place of one, moved some onsets by over 200 K, in several functionals alike. Growth counts as the film's where it's near its composition, the precursor doesn't go on depositing with its residues, and no one foreign solid stays favoured, with over one atom a nm² of its foreign elements on the face, through all the doses (in unlimited growth, the precursor's) of the last cycle, or of most of the last ones where they swing. One usually is after some dose, so a real film may be impure. Growth doesn't count as self-limited where a longer dose of the precursor, or of a co-reactant with Al or Zn, was found to raise the deposit steeply, to several layers. All four functionals put every checked deposition from a halide, a carbonyl or RuO4 too far uphill, by about half of its enthalpy's mean size, so a lack of growth, or etching, may be false even where they agree. This model missed our pass mark against published processes (70% of each outcome right, and temperatures within 50 K, better than guessing their median and 75% in order). So did an earlier version, whose cases guided its changes. It ran at its own doses, on flat faces, and is fitted to no case, but wasn't built blind to any. Growth counted, self-limited or not, at any temperature that the paper tried, unless one foreign solid stayed favoured. The figures are rev-vdW-DF2's. Its new cases are too few for a pass. Of 6 processes that grew the metal, it grew it in 3, but all of those are just old cases with one more dose. In 6 that grew an oxide or a nitride, it grew no metal, but nothing else either. For 7 precursors, its temperatures of decomposition were a mean 219 K from the published ones (42% of the absolute temperature; +162 K with its sign), or 120 K (23%; +40 K) if their carbon can become graphite, against 85 K for guessing their median. Many of the published ones are only upper bounds, and one is disputed. On the old cases, which are no test of the changes, it grew the metal in 19 of the 24 that did (RPBE in 4, and rev-vdW-DF2 in 2 if every adsorbate crowds every other), and wrongly in 3 of the 11 that didn't. It was off by 78 K (16%; +58 K) in 18 lowest reported temperatures of growth, against 47 K for guessing, and by 267 K (50%; +255 K) in 8 of decomposition, or 126 K (24%; +37 K) with graphite, against 86 K. Temperatures outside 50 to 650 °C count as those ends, and without graphite 9 of the 15 precursors didn't decompose below 650 °C. Most of the processes that grew the metal burn the ligands of Ru, Rh or Ir, and none confirms the model's growth from a chloride, or of a silicide or an aluminide. The model also missed our pass mark on published processes for Co, Cu, Ni, Pt, W and four nitrides, with no silicide or aluminide among them. They were listed beforehand, but the model was then changed after runs on closely related cycles, and a few weren't calculated. In rev-vdW-DF2 it grew the metal in 13 of 15 that did (7 if every adsorbate crowds every other, and 4 in RPBE), though two of those were only a Cu precursor's own decomposition. The count stayed at 13 until more of nitrogen's steps were added, which made it 14, but that came after these results had been seen, so the gain is no test. It grew the metal in just 2 of 12 more that had been set aside as poorer tests. It grew a conducting nitride in 2 of 10 that did, and only from 450 °C. Of 28 that gave an oxide, another nitride or nothing, it wrongly grew the conductor in 11 (4 with that crowding), and nothing in 14. With O₂ or O₃ as the only co-reactant, all 12 processes of Co, Cu, Ni and W really gave oxides, but it gave the metal in 7. It was off by a mean 122 K (23% of the absolute temperature; +89 K with its sign) in 11 lowest reported temperatures of growth, most of all on the nitrides, against 79 K for guessing their median. In 11 temperatures of decomposition, many only bounds and none on Cu or Ni, it was off by 264 K (51%; +264 K), or 135 K (26%; +84 K) with graphite, against 66 K. Those figures count as 650 °C the 2 that didn't grow below that, and the 7 that didn't decompose (1 with graphite)."], "members": [{"member": "C49-TiSi₂(021)", "note": "No temperature can be given in RPBE. Any metal from the precursor by itself grows at this compound face's rates, though it would soon cover the face, so such growth may be false. The precursor's carbon has no sink in the model's main runs, so any that stays shuts the face, and limits the growth by assumption. A lack of deposition by the precursor alone, or a window's upper end, is therefore no sign that it's stable. In the other limit, if its carbon can also become graphite with no barrier, which may be too easy, the precursor alone first goes on depositing at 400 °C in rev-vdW-DF2. Only bare C atoms and chains become graphite, so any other fragments can jam the face, and delay that by over 100 K.", "rev-vdW-DF2": 673.0, "r²SCAN+rVV10": 698.0, "optB88-vdW": 648.0}, {"member": "C54-TiSi₂(111)", "note": "No temperature can be given in RPBE. The precursor's carbon has no sink in the model's main runs, so any that stays shuts the face, and limits the growth by assumption. A lack of deposition by the precursor alone, or a window's upper end, is therefore no sign that it's stable. In the other limit, if its carbon can also become graphite with no barrier, which may be too easy, the precursor alone first goes on depositing at 425 °C in rev-vdW-DF2. Only bare C atoms and chains become graphite, so any other fragments can jam the face, and delay that by over 100 K.", "rev-vdW-DF2": 698.0, "r²SCAN+rVV10": 748.0, "optB88-vdW": 723.0}, {"member": "C54-TiSi₂(131)", "note": "No temperature can be given in RPBE. With shared crowding, 623 K. The precursor's carbon has no sink in the model's main runs, so any that stays shuts the face, and limits the growth by assumption. A lack of deposition by the precursor alone, or a window's upper end, is therefore no sign that it's stable. In the other limit, if its carbon can also become graphite with no barrier, which may be too easy, the precursor alone first goes on depositing at 325 °C in rev-vdW-DF2. Only bare C atoms and chains become graphite, so any other fragments can jam the face, and delay that by over 100 K.", "rev-vdW-DF2": 598.0, "r²SCAN+rVV10": 623.0, "optB88-vdW": 598.0}, {"member": "TiSi(210)", "note": "No temperature can be given in RPBE. The precursor's carbon has no sink in the model's main runs, so any that stays shuts the face, and limits the growth by assumption. A lack of deposition by the precursor alone, or a window's upper end, is therefore no sign that it's stable. In the other limit, if its carbon can also become graphite with no barrier, which may be too easy, the precursor alone first goes on depositing at 425 °C in rev-vdW-DF2. Only bare C atoms and chains become graphite, so any other fragments can jam the face, and delay that by over 100 K.", "rev-vdW-DF2": 698.0, "r²SCAN+rVV10": 698.0, "optB88-vdW": 648.0}, {"member": "Ti₅Si₃(0001)", "note": "No temperature can be given in rev-vdW-DF2, r²SCAN+rVV10 and optB88-vdW. With shared crowding, 523 K. Any metal from the precursor by itself grows at this compound face's rates, though it would soon cover the face, so such growth may be false. The precursor's carbon has no sink in the model's main runs, so any that stays shuts the face, and limits the growth by assumption. A lack of deposition by the precursor alone, or a window's upper end, is therefore no sign that it's stable. In the other limit, if its carbon can also become graphite with no barrier, which may be too easy, the precursor alone still stops up to 650 °C in rev-vdW-DF2. Other residues, or fragments that don't reach bare C, can still shut the face, so that is no sign of stability either. In RPBE the equations couldn't be integrated at some temperatures up to 400 °C, which count as giving no growth.", "RPBE": 398.0}], "agreement": {"margin": 25.0, "all methods but RPBE": {"on_each_member's_sign": {"agree": 4, "disagree": 0}, "on_each_pair's_order": {"agree": 3, "disagree": 0, "too_close_to_tell": 3}}, "all methods": {"on_each_member's_sign": {"agree": 4, "disagree": 0}, "on_each_pair's_order": {"agree": 3, "disagree": 0, "too_close_to_tell": 3}}, "r²SCAN+rVV10 against rev-vdW-DF2": {"on_each_member's_sign": {"agree": 4, "disagree": 0}, "on_each_pair's_order": {"agree": 3, "disagree": 0, "too_close_to_tell": 3}, "mean_difference": 25.0, "mean_absolute_difference_as_percent_of_the_mean_size": 3.7, "mean_absolute_difference_in_changes_between_members_as_percent_of_their_mean_size": 46.2}, "optB88-vdW against rev-vdW-DF2": {"on_each_member's_sign": {"agree": 4, "disagree": 0}, "on_each_pair's_order": {"agree": 3, "disagree": 0, "too_close_to_tell": 3}, "mean_difference": -12.5, "mean_absolute_difference_as_percent_of_the_mean_size": 3.7, "mean_absolute_difference_in_changes_between_members_as_percent_of_their_mean_size": 76.9}}}, {"quantity": "the width of the film's window of self-limited growth up to 400 °C, in K (25 for each temperature in it)", "methods_and_checks": ["Our own mean-field simulations of thermal ALD on one face of the film, every 25 °C from 50 to 650 °C, with rate constants from plane-wave DFT: rev-vdW-DF2's structures and vibrations, and each functional's single points. Doses are 10 Pa of the precursor for 2 s and 100 Pa of each co-reactant for 10 s. optB88-vdW is close kin to rev-vdW-DF2, and RPBE has no dispersion, which can give a molecule a false barrier to landing. The model has only the film's own surface and buries free carbon only where a quantity says so, so it can miss the decomposition that ends a real window. It assumes that by-products never return, so that an uphill cycle can run, that a dose of Si or B limits itself, and that just one layer of a compound film can react in a cycle, and mixes freely. It also assumes that H and a co-reactant's own species don't crowd the precursor's, though in DFT's layers they do. Many windows rest on that, so a note gives rev-vdW-DF2's value with shared crowding where it differs. Each cycle has its own list of steps, whose choice can change a carbon-bearing precursor's growth hundreds of times, and decide whether there is any. A full layer can jam, since a step's products need their whole size in it, which can give a false lack of growth. Growth can be very sensitive to those sizes: making one residue 7% smaller cut one cycle's a hundredfold, and giving fragments that differ only in H their own sizes, in place of one, moved some onsets by over 200 K, in several functionals alike. Growth counts as the film's where it's near its composition, the precursor doesn't go on depositing with its residues, and no one foreign solid stays favoured, with over one atom a nm² of its foreign elements on the face, through all the doses (in unlimited growth, the precursor's) of the last cycle, or of most of the last ones where they swing. One usually is after some dose, so a real film may be impure. Growth doesn't count as self-limited where a longer dose of the precursor, or of a co-reactant with Al or Zn, was found to raise the deposit steeply, to several layers. All four functionals put every checked deposition from a halide, a carbonyl or RuO4 too far uphill, by about half of its enthalpy's mean size, so a lack of growth, or etching, may be false even where they agree. This model missed our pass mark against published processes (70% of each outcome right, and temperatures within 50 K, better than guessing their median and 75% in order). So did an earlier version, whose cases guided its changes. It ran at its own doses, on flat faces, and is fitted to no case, but wasn't built blind to any. Growth counted, self-limited or not, at any temperature that the paper tried, unless one foreign solid stayed favoured. The figures are rev-vdW-DF2's. Its new cases are too few for a pass. Of 6 processes that grew the metal, it grew it in 3, but all of those are just old cases with one more dose. In 6 that grew an oxide or a nitride, it grew no metal, but nothing else either. For 7 precursors, its temperatures of decomposition were a mean 219 K from the published ones (42% of the absolute temperature; +162 K with its sign), or 120 K (23%; +40 K) if their carbon can become graphite, against 85 K for guessing their median. Many of the published ones are only upper bounds, and one is disputed. On the old cases, which are no test of the changes, it grew the metal in 19 of the 24 that did (RPBE in 4, and rev-vdW-DF2 in 2 if every adsorbate crowds every other), and wrongly in 3 of the 11 that didn't. It was off by 78 K (16%; +58 K) in 18 lowest reported temperatures of growth, against 47 K for guessing, and by 267 K (50%; +255 K) in 8 of decomposition, or 126 K (24%; +37 K) with graphite, against 86 K. Temperatures outside 50 to 650 °C count as those ends, and without graphite 9 of the 15 precursors didn't decompose below 650 °C. Most of the processes that grew the metal burn the ligands of Ru, Rh or Ir, and none confirms the model's growth from a chloride, or of a silicide or an aluminide. The model also missed our pass mark on published processes for Co, Cu, Ni, Pt, W and four nitrides, with no silicide or aluminide among them. They were listed beforehand, but the model was then changed after runs on closely related cycles, and a few weren't calculated. In rev-vdW-DF2 it grew the metal in 13 of 15 that did (7 if every adsorbate crowds every other, and 4 in RPBE), though two of those were only a Cu precursor's own decomposition. The count stayed at 13 until more of nitrogen's steps were added, which made it 14, but that came after these results had been seen, so the gain is no test. It grew the metal in just 2 of 12 more that had been set aside as poorer tests. It grew a conducting nitride in 2 of 10 that did, and only from 450 °C. Of 28 that gave an oxide, another nitride or nothing, it wrongly grew the conductor in 11 (4 with that crowding), and nothing in 14. With O₂ or O₃ as the only co-reactant, all 12 processes of Co, Cu, Ni and W really gave oxides, but it gave the metal in 7. It was off by a mean 122 K (23% of the absolute temperature; +89 K with its sign) in 11 lowest reported temperatures of growth, most of all on the nitrides, against 79 K for guessing their median. In 11 temperatures of decomposition, many only bounds and none on Cu or Ni, it was off by 264 K (51%; +264 K), or 135 K (26%; +84 K) with graphite, against 66 K. Those figures count as 650 °C the 2 that didn't grow below that, and the 7 that didn't decompose (1 with graphite)."], "members": [{"member": "C49-TiSi₂(021)", "note": "Any metal from the precursor by itself grows at this compound face's rates, though it would soon cover the face, so such growth may be false. The precursor's carbon has no sink in the model's main runs, so any that stays shuts the face, and limits the growth by assumption. A lack of deposition by the precursor alone, or a window's upper end, is therefore no sign that it's stable. In the other limit, if its carbon can also become graphite with no barrier, which may be too easy, the precursor alone first goes on depositing at 400 °C in rev-vdW-DF2. Only bare C atoms and chains become graphite, so any other fragments can jam the face, and delay that by over 100 K. ", "rev-vdW-DF2": 0.0, "r²SCAN+rVV10": 0.0, "optB88-vdW": 0.0, "RPBE": 0.0}, {"member": "C54-TiSi₂(111)", "note": "The precursor's carbon has no sink in the model's main runs, so any that stays shuts the face, and limits the growth by assumption. A lack of deposition by the precursor alone, or a window's upper end, is therefore no sign that it's stable. In the other limit, if its carbon can also become graphite with no barrier, which may be too easy, the precursor alone first goes on depositing at 425 °C in rev-vdW-DF2. Only bare C atoms and chains become graphite, so any other fragments can jam the face, and delay that by over 100 K. Near or below the simulated amounts of Si*, DFT's layers rebuild the face or react, so their saturation is unsure, and a real face may go on reacting.", "rev-vdW-DF2": 0.0, "r²SCAN+rVV10": 0.0, "optB88-vdW": 0.0, "RPBE": 0.0}, {"member": "C54-TiSi₂(131)", "note": "The precursor's carbon has no sink in the model's main runs, so any that stays shuts the face, and limits the growth by assumption. A lack of deposition by the precursor alone, or a window's upper end, is therefore no sign that it's stable. In the other limit, if its carbon can also become graphite with no barrier, which may be too easy, the precursor alone first goes on depositing at 325 °C in rev-vdW-DF2. Only bare C atoms and chains become graphite, so any other fragments can jam the face, and delay that by over 100 K. Near or below the simulated amounts of Si*, DFT's layers rebuild the face or react, so their saturation is unsure, and a real face may go on reacting.", "rev-vdW-DF2": 0.0, "r²SCAN+rVV10": 0.0, "optB88-vdW": 0.0, "RPBE": 0.0}, {"member": "TiSi(210)", "note": "The precursor's carbon has no sink in the model's main runs, so any that stays shuts the face, and limits the growth by assumption. A lack of deposition by the precursor alone, or a window's upper end, is therefore no sign that it's stable. In the other limit, if its carbon can also become graphite with no barrier, which may be too easy, the precursor alone first goes on depositing at 425 °C in rev-vdW-DF2. Only bare C atoms and chains become graphite, so any other fragments can jam the face, and delay that by over 100 K. ", "rev-vdW-DF2": 0.0, "r²SCAN+rVV10": 0.0, "optB88-vdW": 0.0, "RPBE": 0.0}, {"member": "Ti₅Si₃(0001)", "note": "Any metal from the precursor by itself grows at this compound face's rates, though it would soon cover the face, so such growth may be false. The precursor's carbon has no sink in the model's main runs, so any that stays shuts the face, and limits the growth by assumption. A lack of deposition by the precursor alone, or a window's upper end, is therefore no sign that it's stable. In the other limit, if its carbon can also become graphite with no barrier, which may be too easy, the precursor alone still stops up to 650 °C in rev-vdW-DF2. Other residues, or fragments that don't reach bare C, can still shut the face, so that is no sign of stability either. In RPBE the equations couldn't be integrated at some temperatures up to 400 °C, which count as giving no growth. At 175 and 250 to 275 °C in RPBE the cycles don't settle, but swing, and their mean is given. Such swings need the model's uniform layer, and may not be real. In rev-vdW-DF2 at 275 to 400 °C a dose converts or removes nearly all of the main solid in the one layer within reach, so with a deeper reach it might go on.", "rev-vdW-DF2": 0.0, "r²SCAN+rVV10": 0.0, "optB88-vdW": 0.0, "RPBE": 0.0}], "agreement": {"margin": 25.0, "all methods but RPBE": {"on_each_member's_sign": {"agree": 0, "disagree": 0, "too_close_to_tell": 5}, "on_each_pair's_order": {"agree": 0, "disagree": 0, "too_close_to_tell": 10}}, "all methods": {"on_each_member's_sign": {"agree": 0, "disagree": 0, "too_close_to_tell": 5}, "on_each_pair's_order": {"agree": 0, "disagree": 0, "too_close_to_tell": 10}}, "r²SCAN+rVV10 against rev-vdW-DF2": {"on_each_member's_sign": {"agree": 0, "disagree": 0, "too_close_to_tell": 5}, "on_each_pair's_order": {"agree": 0, "disagree": 0, "too_close_to_tell": 10}, "mean_difference": 0.0, "mean_absolute_difference_as_percent_of_the_mean_size": null, "mean_absolute_difference_in_changes_between_members_as_percent_of_their_mean_size": null}, "optB88-vdW against rev-vdW-DF2": {"on_each_member's_sign": {"agree": 0, "disagree": 0, "too_close_to_tell": 5}, "on_each_pair's_order": {"agree": 0, "disagree": 0, "too_close_to_tell": 10}, "mean_difference": 0.0, "mean_absolute_difference_as_percent_of_the_mean_size": null, "mean_absolute_difference_in_changes_between_members_as_percent_of_their_mean_size": null}, "RPBE against rev-vdW-DF2": {"on_each_member's_sign": {"agree": 0, "disagree": 0, "too_close_to_tell": 5}, "on_each_pair's_order": {"agree": 0, "disagree": 0, "too_close_to_tell": 10}, "mean_difference": 0.0, "mean_absolute_difference_as_percent_of_the_mean_size": null, "mean_absolute_difference_in_changes_between_members_as_percent_of_their_mean_size": null}}}]}